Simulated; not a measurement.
{"property": "nucleation of a metal on a surface: a small cluster, flat against heaped", "metal": "Cu", "atoms": 3, "substrate": "β-Si₃N₄(10-10) with 4.5 NH₂ and 4.5 NH per nm²", "series": ["Cu clusters on β-Si₃N₄(10-10) with 4.5 NH₂ and 4.5 NH per nm², by the number of atoms", "Clusters of 3 atoms on β-Si₃N₄(10-10) with 4.5 NH₂ and 4.5 NH per nm², by the metal", "Clusters of 3 Cu atoms, by the substrate"], "slab": "The slab was cut from the bulk crystal, with six planes of Si. Its lowest layers are held at the bulk's places, and their cut bonds are capped with H. Its top was annealed with the learned potential PET-MAD-S 1.6, and r²SCAN+rVV10 then chose among several forms. Its cell has 120 atoms.", "method": "Plane-wave PAW DFT, with a dipole correction, a 2×2 k-mesh and 0.03 eV of Gaussian smearing, from which the energies are extrapolated to none. r²SCAN+rVV10 (cutoff 510 eV) chose the structures. PBEsol (510 eV) and rev-vdW-DF2 (510 eV) relaxed those again wherever they give a value, with no wider search. All are on r²SCAN+rVV10's lattice. In the DFT code each final energy had a search for lower electronic states with collinear spins, which doesn't try every magnetic order. There is no spin–orbit, zero-point or thermal term, and no vibrations were calculated. The free atom is in each method's lowest state, which needn't be the real atom's.", "search": "The learned potentials PET-MAD-S v1.6.0 and PET-OMat-S v1.0.0 (with D3) and a third one relaxed 370 random, grown and altered starts, and any that split or came within 4.3 Å of its periodic image was dropped. r²SCAN+rVV10 at 450 eV on a 1×1 k-mesh shifted off Γ began to relax 18 of their low structures, and went on with 8, of which 3 had the full settings. A potential also chose some of the relaxations' steps, but every structure here ends on DFT's own forces (at most 0.06 eV/Å, or 0.08 in the other relaxed methods).", "definitions": "A cluster is heaped if an atom sits on top of others, or stands over 1.2 Å above one and clearly further from the slab, so an upright one counts. Any other is called flat, and can be tilted, puckered or even three-dimensional. Either may be a saddle. One under which a bond of the slab has parted counts apart, as reacted. Reactions, alloying and defects weren't searched for. But for their difference, the energies are of the lower of flat and heaped, and a positive binding is a gain.", "known_errors": "This method missed our own marks against measurements. In r²SCAN+rVV10, dimers' binding on metals had a median error of 47% (0.09 eV; always guessing the measured median gives 34%), too strong in 6 of 14, with the right sign in 10 of 11 changes over 0.1 eV. Lone atoms' binding, nearly all on metals, had a median error of 26% (0.53 eV; always guessing the measured median gives 15%), too strong in 21 of 26, with the right sign in 48 of 62 changes over 0.1 eV. Whether the flat cluster of six is the lower gave the observed wetting in 50 of 59 pairs, and wrongly said 'wets' in 9 and 'does not wet' in 0, while guessing that metals alone are wetted gets 50. No nitride, silica or passivated face was among these. A search of twice the effort from another seed, on 25 random pairs of this sort, ended over 0.1 eV lower for 8 of 129 structures and as much higher for 1 (by at most 1.2 eV, or 11% of that one's binding against free atoms). It found 6 forms that the first hadn't, and missed 3. With a denser mesh (and a metal one layer thicker) or a wider sheet, the binding per atom of 12 clusters of four against free atoms moved by at most 0.09 eV (2%). Heaped less flat moved by at most 0.11 eV (10% of its mean size), but for one case whose new search missed the lowest heap, by 2.0 eV.", "doubts": ["Some of these results are doubtful; see the notes after them."], "energies_eV": {"heaped less flat, for the whole cluster (positive if flat is lower)": {"r²SCAN+rVV10": -0.02, "PBEsol": -0.12, "rev-vdW-DF2": 0.05}, "binding per atom, against lone adatoms": {"r²SCAN+rVV10": 1.04, "PBEsol": 1.15, "rev-vdW-DF2": 1.0}, "binding of the last atom, against a lone adatom": {"r²SCAN+rVV10": 1.17, "PBEsol": 1.26, "rev-vdW-DF2": 1.02}, "energy per atom over the bulk metal": {"r²SCAN+rVV10": 1.83, "PBEsol": 1.79, "rev-vdW-DF2": 1.57}, "binding per atom, against free atoms": {"r²SCAN+rVV10": 2.31, "PBEsol": 2.29, "rev-vdW-DF2": 2.03}}, "agreement_on_the_sign": {"heaped less flat, for the whole cluster (positive if flat is lower)": "too close to tell, as a value is within 0.05 eV of zero", "binding per atom, against lone adatoms": "all 3 methods agree"}, "structures_in_r²SCAN+rVV10": {"surface_cell_ang": [[11.56, 0.0], [-1.57, 11.45]], "flat": {"shape": "planar", "raised_atoms": 0, "distances_between_neighbours_ang": [2.34, 2.34, 2.45], "each_atom's_nearest_in_the_slab_ang": ["H 2.36", "N 2.10", "N 2.06, H 2.34, H 2.37"], "heights_over_the_clean_slab's_highest_atom_but_H_ang": [0.99, 0.32, 0.36], "largest_move_of_a_slab_atom_but_H_ang": 0.74, "bader_charge_e": -0.06, "atoms'_Hirshfeld_moments_muB": [0.4, 0.1, 0.1], "moment_of_the_cell_muB": 1.0, "highest_filled_and_lowest_empty_level_on_the_mesh_from_the_vacuum_eV": [-3.26, -2.28], "binding_within_the_cluster_lifted_off_and_frozen_eV": 3.91, "binding_of_that_frozen_cluster_to_the_slab_eV": 2.99, "distance_to_its_periodic_image_ang": 9.4, "atoms_from_its_middle_ang": ["Cu 0.94 -0.83 0.44", "Cu 0.34 1.33 -0.24", "Cu -1.28 -0.50 -0.20"], "nearest_slab_atoms_ang": ["N -2.75 -1.92 -0.51", "N 1.57 3.01 -0.54", "H -1.62 1.10 -1.87", "H 0.40 -0.68 -1.86", "H -2.39 -2.78 -0.09", "H 2.43 2.77 -0.05", "H 1.10 3.80 -0.09", "H -3.63 -1.66 -0.08", "H 3.30 0.60 -0.18", "N 0.89 2.28 -3.06", "H 2.34 -2.39 -1.83", "N 0.39 -0.52 -2.87", "Si -3.00 -2.20 -2.25", "H -0.48 -3.71 -0.01", "Si 1.90 3.41 -2.25", "N -1.81 1.41 -2.83", "N -1.41 -2.62 -2.78"]}, "heaped": {"shape": "planar", "raised_atoms": 1, "distances_between_neighbours_ang": [2.25, 2.33, 2.36], "each_atom's_nearest_in_the_slab_ang": ["N 1.96", "N 1.97", "H 2.35"], "heights_over_the_clean_slab's_highest_atom_but_H_ang": [0.68, -0.48, 1.02], "largest_move_of_a_slab_atom_but_H_ang": 0.31, "bader_charge_e": -0.06, "atoms'_Hirshfeld_moments_muB": [0.1, 0.1, 0.5], "moment_of_the_cell_muB": 1.0, "highest_filled_and_lowest_empty_level_on_the_mesh_from_the_vacuum_eV": [-2.95, -1.97], "binding_within_the_cluster_lifted_off_and_frozen_eV": 3.97, "binding_of_that_frozen_cluster_to_the_slab_eV": 2.96, "distance_to_its_periodic_image_ang": 9.4, "atoms_from_its_middle_ang": ["Cu -0.76 -1.05 0.28", "Cu 0.95 -0.16 -0.89", "Cu -0.19 1.21 0.61"], "nearest_slab_atoms_ang": ["N -1.91 -2.52 -0.34", "N 1.72 -0.71 -2.61", "H -0.71 1.23 -1.69", "H 2.43 -1.39 -2.27", "H -1.54 -3.42 -0.02", "H -2.88 -2.36 -0.04", "N -0.54 1.23 -2.70", "H -3.37 -0.25 0.13", "H 2.09 2.57 -0.12", "H 0.59 -3.53 0.07", "Si -1.82 -2.41 -2.10", "H 0.37 4.07 -0.09", "Si 2.69 0.58 -3.31", "Si 0.70 -1.73 -3.65", "N 2.12 2.13 -2.86", "N -2.38 -0.85 -2.58", "N -0.20 -2.77 -2.60", "N -4.06 -0.78 -0.39"]}}, "lone_adatom": {"binding_against_the_free_atom_eV": {"r²SCAN+rVV10": 1.27, "PBEsol": 1.14, "rev-vdW-DF2": 1.03}, "in_r²SCAN+rVV10": {"each_atom's_nearest_in_the_slab_ang": ["N 1.97"], "heights_over_the_clean_slab's_highest_atom_but_H_ang": [0.58], "largest_move_of_a_slab_atom_but_H_ang": 0.31, "bader_charge_e": -0.07, "atoms'_Hirshfeld_moments_muB": [0.7], "moment_of_the_cell_muB": 1.0, "highest_filled_and_lowest_empty_level_on_the_mesh_from_the_vacuum_eV": [-3.38, -1.89]}}, "free_atom's_unpaired_electrons": {"r²SCAN+rVV10": 1.0, "PBEsol": 1.0, "rev-vdW-DF2": 1.0, "HSE06+D3(BJ)": 1.0}, "bulk_metal_cohesive_energy_eV": {"r²SCAN+rVV10": 4.14, "PBEsol": 4.08, "rev-vdW-DF2": 3.6}, "clean_slab_in_r²SCAN+rVV10": {"band_edges_from_the_vacuum_on_a_2x2_mesh_through_Gamma_eV": [-4.8, -0.71]}, "other_runs": "Those of the lone adatom, the clean slab and the other references are in this pair's record of two atoms, and each smaller cluster's in its own.", "notes_on_the_results": {"doubts": ["Under the lone adatom, a slab atom over 4.5 Å away moved by 1.2 Å, so its energy may include a change of the surface itself.", "Under the flat cluster of 2, a slab atom over 4.5 Å away moved by 1.1 Å, so its energy may include a change of the surface itself.", "Under the heaped cluster of 2, a slab atom over 4.5 Å away moved by 1.0 Å, so its energy may include a change of the surface itself.", "An atom of the heaped cluster of 2 lies 0.8 Å below the slab's highest atom but H, and so in the surface or a hollow of it.", "Under the flat cluster, a slab atom over 4.5 Å away moved by 1.1 Å, so its energy may include a change of the surface itself."]}, "run_times": ["relaxations with a learned potential, and not DFT, 4 runs (123 atoms): 1 to 25 s each on one shared H100.", "search for a cluster's structures on the learned potential PET-MAD-S v1.6.0 (123 atoms): 886 s on 8 vCPUs (Intel Xeon).", "search for a cluster's structures on the learned potential PET-OMat-S v1.0.0 (123 atoms): 1,140 s on 8 vCPUs (AMD EPYC).", "r²SCAN+rVV10 points of a first look at a cluster, in the DFT code, 7 runs (123 atoms): 71 to 293 s each on 8 vCPUs (AMD EPYC, Intel Xeon).", "r²SCAN+rVV10 points of a first look at a cluster (first steps chosen on PET-MAD-S v1.6.0, corrected to them), in the DFT code, 3 runs (123 atoms): 97 to 224 s each on 8 vCPUs (AMD EPYC, Intel Xeon).", "r²SCAN+rVV10 points of a first look at a cluster (first steps chosen on PET-OMat-S v1.0.0, corrected to them), in the DFT code, 8 runs (123 atoms): 87 to 251 s each on 8 vCPUs (AMD EPYC, Intel Xeon).", "r²SCAN+rVV10 points that relax a cluster, in the DFT code, 3 runs (123 atoms): 119 to 226 s each on 8 vCPUs (AMD EPYC, Intel Xeon).", "r²SCAN+rVV10 points that relax a cluster (first steps chosen on PET-OMat-S v1.0.0, corrected to them), in the DFT code, 4 runs (123 atoms): 44 to 189 s each on 8 vCPUs (AMD EPYC).", "r²SCAN+rVV10 points that relax a cluster (first steps chosen on PET-MAD-S v1.6.0, corrected to them), in the DFT code (123 atoms): 223 s on 8 vCPUs (AMD EPYC).", "r²SCAN+rVV10 points that relax a cluster, with the search for lower states, in the DFT code (123 atoms): 275 s on 16 vCPUs (AMD EPYC).", "r²SCAN+rVV10 points that relax a cluster, with the search for lower states (first steps chosen on PET-OMat-S v1.0.0, corrected to them), in the DFT code (123 atoms): 598 s on 16 vCPUs (Intel Xeon).", "r²SCAN+rVV10 points that relax a cluster, with the search for lower states (first steps chosen on PET-MAD-S v1.6.0, corrected to them), in the DFT code (123 atoms): 348 s on 16 vCPUs (Intel Xeon).", "PBEsol points that relax a cluster, with the search for lower states, in the DFT code (123 atoms): 229 s on 16 vCPUs (AMD EPYC).", "rev-vdW-DF2 points that relax a cluster, with the search for lower states, in the DFT code (123 atoms): 202 s on 16 vCPUs (AMD EPYC).", "r²SCAN+rVV10 single points of a cluster lifted off its slab, with the search for lower states, in the DFT code, 2 runs (3 atoms): 41 to 53 s each on 8 vCPUs (AMD EPYC).", "PBEsol points that relax a cluster, with the search for lower states (first steps chosen on PET-MAD-S v1.6.0, corrected to them), in the DFT code (123 atoms): 277 s on 16 vCPUs (Intel Xeon).", "rev-vdW-DF2 points that relax a cluster, with the search for lower states (first steps chosen on PET-MAD-S v1.6.0, corrected to them), in the DFT code (123 atoms): 381 s on 16 vCPUs (Intel Xeon)."]}